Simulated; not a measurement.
{"formula": "BaCaTa2O7", "space_group": "Immm", "property": "band gap", "method": {"name": "HSE06, without phonons or spin–orbit coupling, but for the values that name the coupling", "program": "dft", "known_error": "In our tests on 25 oxides of early transition metals to which it gave 2 to 4 eV, HSE06 missed the measured gap, mostly an edge of absorption, by 0.4 eV on average, and was usually too wide."}, "notes": ["The change that spin–orbit coupling makes to the gap is from HSE06 made self-consistent with it.", "Coordinates of k are in the reciprocal axes of the conventional cell."], "values": {"band_gap_eV": 3.86, "gap_type": "indirect", "valence_top_at": "zone-boundary point k = (0.5, 0, 0.5)", "conduction_bottom_at": "zone-boundary point k = (0, 0, 1)", "least_direct_gap_eV": 4.17, "least_direct_gap_at": "Γ", "band_gap_with_spin_orbit_eV": 3.85, "least_direct_gap_with_spin_orbit_eV": 4.15}, "structure": {"cell": {"a": 3.967, "b": 7.741, "c": 20.136}, "sites": [["Ba", "4i", 0, 0, 0.2404], ["Ca", "2a", 0, 0, 0], ["Ca", "2d", 0.5, 0, 0.5], ["Ta", "8l", 0, 0.2514, 0.3998], ["O", "4h", 0, 0.1864, 0.5], ["O", "4i", 0, 0, 0.3824], ["O", "4j", 0.5, 0, 0.0709], ["O", "8l", 0, 0.2441, 0.087], ["O", "8l", 0, 0.3029, 0.3094]], "relaxed_in": "r²SCAN", "starting_structure": "a guess, made by putting other elements into another crystal's structure, and relaxing or resizing it with learned potentials"}, "ground_state": {"method": "r²SCAN", "program": "dft", "energy_above_hull_meV_per_atom": 0, "band_gap_eV": 2.84, "band_gap_with_spin_orbit_eV": 2.83, "magnetic_order": "none"}, "run_times": {"this_property": ["HSE06 single point with band energies, 2 runs (22 atoms): 18 s (15 k-points, bands at 3 k-points) and 40 s (36 k-points, bands at 5 k-points) on 16 vCPUs (AMD EPYC).", "HSE06+SOC single point with band energies (22 atoms, 15 k-points, bands at 3 k-points): 92 s on 32 vCPUs (AMD EPYC).", "Together these used 65 vCPU-minutes."]}}